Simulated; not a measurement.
{"property": "migration barrier, by several methods", "host": "RbI", "host_structure": "rock-salt", "defect": "vacancy of Rb", "charge": -1, "unpaired_electrons": 0, "definition": "One hop of an atom of Rb into the fully charged vacancy, over the shortest distance between two sites of that element (in r²SCAN's perfect crystal, 5.23 Å), counted from the lower of its two ends. It had one elastic band, and no other path or form was sought, so it needn't be the barrier to long-range diffusion. That charge needn't be the stable one.", "in_every_method": "The structures are r²SCAN's, in fixed supercells on the host's r²SCAN lattice, and the other methods' values are at those. A method shares the doubts of those that it builds on. There is no zero-point, thermal or spin–orbit term, and the two functionals have no added dispersion term. The supercells have no spin polarisation. A charged cell has a uniform background, and no correction, which would nearly cancel in a barrier.", "check_against_measurements": "The measured barriers were in cubic halides, LiH, MgO and SrTiO₃, and all but one were under 1 eV, so they say little of other oxides, nitrides or higher charges, whose errors may be several times as large.", "methods": [{"method": "r²SCAN", "program": "dft", "how": "Plane-wave PAW DFT at 520 eV, in 216 sites. The structures were relaxed with Γ alone, and the value is from single points with one mean-value k-point.", "known_error": "It missed 18 measured barriers of vacancies in simple salts and oxides by 0.10 eV on average (at worst 0.34 too low).", "barrier_eV": 0.59, "energies_of_the_band's_images_as_relaxed_eV": [0.0, 0.1, 0.44, 0.59, 0.44, 0.1, 0.0]}, {"method": "HSE06", "program": "dft", "how": "r²SCAN's value, plus the change from r²SCAN to HSE06 in self-consistent single points, in 64 sites at 520 eV with one mean-value k-point.", "known_error": "It missed 18 measured barriers of vacancies in simple salts and oxides by 0.12 eV on average (at worst 0.38 too low).", "barrier_eV": 0.56}, {"method": "RPA+ on r²SCAN's orbitals", "program": "dft", "how": "r²SCAN's value, plus the change from r²SCAN to exact exchange with random-phase correlation and a local short-range correction, evaluated once on r²SCAN's orbitals. That is for the whole cell of 64 sites at 500 eV, without the cores' correlation, at the one k-point (½, ½, 0).", "known_error": "It missed 18 measured barriers of vacancies in simple salts and oxides by 0.09 eV on average (at worst 0.33 too low). Another k-point moved its change by up to 0.24 eV in a test with a small gap, and by 0.03 or less in four others.", "barrier_eV": 0.63, "each_run_with_its_scf": ["24.6 minutes on 32 vCPUs, with 21 GiB", "25.6 minutes on 32 vCPUs, with 21 GiB"]}, {"method": "RPA+ on HSE06's orbitals", "program": "dft", "how": "HSE06's value, plus the change from HSE06 to exact exchange with random-phase correlation and a local short-range correction, evaluated once on HSE06's orbitals. That is for the whole cell of 64 sites at 500 eV, without the cores' correlation, at the one k-point (½, ½, 0).", "known_error": "It missed 18 measured barriers of vacancies in simple salts and oxides by 0.09 eV on average (at worst 0.34 too low). Other k-points moved its change by up to 0.05 eV in five hops in Si and Ge.", "barrier_eV": 0.63, "each_run_with_its_scf": ["28.8 minutes on 32 vCPUs, with 31 GiB", "30.9 minutes on 32 vCPUs, with 31 GiB"]}, {"method": "CCSD(T) embedded in RPA+", "program": "dft", "how": "The value in RPA+ on HSE06's orbitals, plus the change when coupled cluster with singles, doubles and perturbative triples replaces it for 64 electrons on and around 1 Rb and 7 I, in the same cell and at the same k-point. It keeps about 8 to 11 virtual natural orbitals for each occupied one, with an MP2 correction for more. The rest of the crystal stays in RPA+.", "known_error": "It missed 18 measured barriers of vacancies in simple salts and oxides by 0.09 eV on average (at worst 0.34 too low). A larger region or more virtual orbitals moved it by up to 0.03 eV in five simple closed-shell hops.", "barrier_eV": 0.63, "each_run_with_its_scf_and_rpa": ["44.0 minutes on 60 vCPUs, with 86 GiB", "38.9 minutes on 60 vCPUs, with 86 GiB"]}], "warnings_in_those_runs": {"datasets_by_core": "the datasets of I don't use the default core.", "correlation_precision": "With these settings, the correlated method runs partly below double precision."}, "structures": {"about": "r²SCAN's places in the smaller cell, in Å, of the atoms near the change, at the minimum and then at the saddle, where like atoms are paired by nearness. A star marks CCSD(T)'s region.", "unit_cell_ang": [[7.4, 0.0, 0.0], [0.0, 7.4, 0.0], [0.0, 0.0, 7.4]], "supercell_ang": [[14.8, 0.0, 0.0], [0.0, 14.8, 0.0], [0.0, 0.0, 14.8]], "atoms": ["Rb* 0.00 0.00 0.00 → -1.79 0.58 1.79", "I* -3.64 -0.01 -0.19 → -4.15 -0.01 -0.57", "I* 0.18 -0.01 3.64 → 0.57 0.00 4.15", "I* 0.07 3.72 -0.08 → -0.15 3.63 0.14", "I* 0.07 -3.72 -0.08 → -0.07 -3.77 0.07", "I* 3.76 0.00 -0.09 → 3.62 -0.01 0.01", "I* 0.08 -0.01 -3.76 → -0.01 -0.01 -3.63", "I* -3.65 3.82 3.64 → -3.44 3.63 3.44"]}, "run_times": ["r²SCAN relaxation of the crystal, in the DFT code (8 atoms): 12 s on 16 vCPUs (AMD EPYC).", "r²SCAN relaxation, in the DFT code, 4 runs (63 to 215 atoms): 29 to 167 s each on 16 vCPUs (AMD EPYC).", "r²SCAN elastic band, in the DFT code, 2 runs (63 to 215 atoms): 106 to 579 s each on 32 vCPUs (AMD EPYC).", "r²SCAN single point, in the DFT code, 4 runs (63 to 215 atoms): 18 to 222 s each on 16 vCPUs (AMD EPYC).", "HSE06 single point, in the DFT code, 2 runs (63 atoms): 141 to 158 s each on 16 vCPUs (AMD EPYC).", "RPA+ single point on r²SCAN's orbitals, in the DFT code, 2 runs (63 atoms): 1,477 to 1,536 s each on 32 vCPUs (AMD EPYC).", "RPA+ single point on HSE06's orbitals, in the DFT code, 2 runs (63 atoms): 1,730 to 1,855 s each on 32 vCPUs (AMD EPYC).", "CCSD(T) within RPA+ single point on HSE06's orbitals, in the DFT code, 2 runs (63 atoms): 2,336 to 2,642 s each on 60 vCPUs (AMD EPYC)."]}